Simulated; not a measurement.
{"material": "C2/m Ta₂Te₃(20-1) on R-3m GeSb₂Te₄(0001)", "family": "metals on semiconductors and insulators", "design": {"substrate": "GeSb2Te4", "film": "Ta2Te3", "fit": 1}, "method": "One abrupt interface between two stoichiometric slabs in vacuum, at 0 K, with the film strained to the substrate. Indices are on the axes of each space group's standard setting. Each crystal was relaxed beforehand in r²SCAN+rVV10 in VASP. The learned potential PET-MAD ranked its faces and endings, and with D3 chose the arrangement, and but for magnetic metals and some other magnets set the film's thinning and inner displacements and each slab's far face, which DFT holds as they are. r²SCAN+rVV10 in our DFT code (PAW, 480 eV, dipole correction) relaxed up to 6 Å on each side of the interface, and the same atoms of each slab alone, for up to three pairs of endings. The values are those of the pair with the highest work of separation less the cost of its two cuts, which is the potential's less what the bare slabs gain in DFT. Band edges are those of the unstrained bulk crystals in HSE06, plus any spin–orbit shift, lined up by the atoms' potentials in each slab's middle, and followed to the interface along any field there. The spin–orbit shifts of GeSb₂Te₄ are HSE06's own, on that build. They're how far the whole zone's edges move, against the mean potential, when the coupling is turned on.", "check_against_measurements": {"summary": "The barriers were compared with published measurements on 249 pairs, whatever face was measured and with a pair's two barriers related by its measured gap, and were 0.45 eV off for electrons and 0.53 for holes (root mean square), with the largest misses on wide gaps. Their differences between two substrates under one metal beat predicting none, though for electrons only narrowly without the gaps of over 5 eV, but those between two metals on one substrate didn't: they were 0.44 eV off against 0.38, though 70% of those measured at 0.2 eV or more had the right sign. The works were compared with those of 62 pairs, mostly from liquid drops on ceramics or glass and then raised by 28% (the median by which the solid metals' calculated surface energies exceed their liquids' measured surface tensions), and were 0.76 J/m² too high on average, most of all on nitrides, SiC and diamond, and their differences were worse than predicting none (1.04 against 0.54 J/m²). The dipole is unchecked. Where two metals' barriers were calculated to differ by 0.65 eV or more, the measured difference was typically a third of that, so a ranking of metals is the calculation's, and may not hold in real contacts. The 25 electron barriers that were calculated at 0.6 eV or less, with 1.5 eV or more for holes, were 0.5 eV too low on average. About a fifth of the library was added after this comparison: most of its magnets, ordered alloys and semimetals, every crystal of over 24 atoms, and those with Pr, Nd or a noble gas. Eleven electron barriers with those metals, seven of them Cr's, were then 0.77 eV off, or 0.43 without Cr on BN, which was 2.2 eV too low. Three more were stopped unfinished.", "properties": {"electron barrier": {"bar": "missed, with an error in a change of substrate of 0.63 eV, against a bar of 0.40 and 1.31 for predicting no change", "least_change_taken_as_resolved": "0.65 eV"}, "hole barrier": {"bar": "missed, with an error in a change of substrate of 0.80 eV, against a bar of 0.40 and 1.71 for predicting no change", "least_change_taken_as_resolved": "0.8 eV"}}, "failed": {"a barrier's change between two metals on one substrate": "an error of 0.44 eV, against a bar of 0.40 and 0.38 for predicting no change", "work of separation": "an error in a change of 1.04 J/m², against a bar of 0.45 and 0.54 for predicting no change"}}, "known_limit": "Against measurements of liquid metals on crystals with a gap, this method's works of separation did worse than predicting no change. They are those of ideal, clean faces, and can be many times the measured ones, above all on diamond, SiC and nitrides. Our DFT code often warns that a k-mesh, which is shifted off Γ, lacks the crystal's symmetry. For 107 bulk crystals with that warning, the HSE06 gaps were within 0.1 eV of VASP's. Its effect on the slabs is untested.", "warnings": ["GeSb₂Te₄ is a small ordered cell, which stands for a crystal whose mixed atoms are usually disordered. Its gap and band edges may differ from a random one's by a few tenths of an eV.", "Nothing tests how far the two crystals would react in time, or whether this interface could be grown. Other faces, endings or oxygen contents can give very different values."], "caution": "Some of these results are doubtful; see the notes after them.", "substrate": {"formula": "GeSb2Te4", "space_group": "R-3m", "lattice_lengths_A": [4.26, 4.26, 41.25], "face": "(0001)", "cells_in_the_ending": 1, "outer_planes_before_relaxing": "Te, Sb at 1.7 Å", "on_the_relaxed_bare_face": "each element's outermost atom lies at a depth of 0.0 Å for Te, 1.7 Å for Sb and 5.4 Å for Ge", "hse06_gap_eV": 0.12, "r2scan_rvv10_gap_without_spin_orbit_coupling_eV": 0.31, "spin_orbit_coupling_included": true, "bare_ionisation_energy_eV": 4.59, "bare_electron_affinity_eV": 4.46}, "film": {"formula": "Ta2Te3", "space_group": "C2/m", "lattice_lengths_A": [14.65, 3.519, 12.299], "face": "(20-1)", "cells_in_the_ending": 1, "outer_planes_before_relaxing": "Te, Te₂ at 0.8 Å, Ta at 1.9 Å, Ta at 2.3 Å", "on_the_relaxed_bare_face": "each element's outermost atom lies at a depth of 0.0 Å for Te and 1.8 Å for Ta", "note": "The lattice lengths are the unstrained crystal's, and the bare levels the strained film's.", "bare_work_function_eV": 4.8}, "fit": "4 cells of Ta₂Te₃(20-1) on 10 of GeSb₂Te₄(0001), with [010] along [10-10], in 157.2 Å² and 220 atoms; the film is strained by +4.8% and +3.7% in the plane and −3.4% along its normal", "values": {"electron_barrier_eV": 0.21, "hole_barrier_eV": -0.08, "work_of_separation_J_per_m2": 0.25, "shortest_distance_across_A": 3.48, "interface_dipole_eV": 0.13}, "standard_errors": {"electron_barrier_eV": 0.2, "hole_barrier_eV": 0.2, "interface_dipole_eV": 0.2}, "definitions": {"electron_barrier_eV": "The substrate's conduction edge less the Fermi level.", "hole_barrier_eV": "The Fermi level less the substrate's valence edge.", "work_of_separation_J_per_m2": "The energy to part the interface into two relaxed slabs, with the film still strained.", "shortest_distance_across_A": "The shortest distance between an atom of the substrate and one of the film.", "interface_dipole_eV": "How far joining raises the film's levels against the substrate's, from where a common vacuum level puts them.", "standard_errors": "Rough allowances for tied endings, a field in a slab, charge in r²SCAN's bands or a semimetal's gap on the k-mesh. They aren't statistical, and leave out the method's own error."}, "search": ["the learned potential PET-MAD, with D3's dispersion, relaxed 32 placings, and has a work of separation of 0.26 J/m² for this one", "GeSb₂Te₄ ends, before relaxing and in one cell of its face, in Te, Sb at 1.7 Å", "Ta₂Te₃ ends, before relaxing and in one cell of its face, in Te, Te₂ at 0.8 Å, Ta at 1.9 Å, Ta at 2.3 Å"], "other_endings": [], "bonding": "shortest distance across 3.48 Å (Te–Te, the film's atom first); contacts within 1.17 times their covalent radii and 0.7 Å of both atoms' shortest: none", "structure": {"cell_A": [[0.0, 7.378, 0.0], [-21.299, 0.0, 0.0], [0.0, 0.0, 53.76]], "symbols": "Te Sb Te Ge Te Sb Te Te Sb Te Ge Te Sb Te Te Sb Te Ge Te Sb Te Te Sb Te Ge Te Sb Te Te Sb Te Ge Te Sb Te Te Sb Te Ge Te Sb Te Te Sb Te Ge Te Sb Te Te Sb Te Ge Te Sb Te Te Sb Te Ge Te Sb Te Te Sb Te Ge Te Sb Te Te Sb Te Ge Te Sb Te Te Sb Te Ge Te Sb Te Te Sb Te Ge Te Sb Te Te Sb Te Ge Te Sb Te Te Sb Te Ge Te Sb Te Te Sb Te Ge Te Sb Te Te Sb Te Ge Te Sb Te Te Sb Te Ge Te Sb Te Te Sb Te Ge Te Sb Te Te Sb Te Ge Te Sb Te Te Te Te Ta Ta Ta Ta Te Te Te Te Te Te Ta Ta Ta Ta Te Te Te Te Te Te Ta Ta Ta Ta Te Te Te Te Te Te Ta Ta Ta Ta Te Te Te Te Te Te Ta Ta Ta Ta Te Te Te Te Te Te Ta Ta Ta Ta Te Te Te Te Te Te Ta Ta Ta Ta Te Te Te Te Te Te Ta Ta Ta Ta Te Te Te", "substrate_atoms": 140, "positions_from_the_learned_potential_A": [[-17.04, 2.46, 7.19], [-14.9, 1.23, 8.89], [-17.04, 0.0, 10.9], [-17.04, 2.46, 12.56], [-14.91, 1.23, 14.25], [-14.91, 3.69, 16.26], [-17.04, 2.46, 17.96], [-14.91, 1.23, 20.91], [-17.04, 0.0, 22.61], [-17.04, 2.46, 24.62], [-14.91, 1.23, 26.31], [-14.92, 3.71, 27.95], [-17.02, 2.45, 29.97], [-14.91, 1.25, 31.71], [-19.17, 6.15, 7.19], [-17.03, 4.92, 8.89], [-19.17, 3.69, 10.9], [-19.17, 6.15, 12.56], [-17.04, 4.92, 14.25], [-17.04, 7.38, 16.26], [-19.17, 6.15, 17.96], [-17.04, 4.92, 20.91], [-19.17, 3.69, 22.61], [-19.17, 6.15, 24.62], [-17.04, 4.92, 26.31], [-17.03, 7.37, 27.97], [-19.17, 6.11, 29.95], [-17.08, 4.91, 31.69], [-12.78, 2.46, 7.19], [-10.64, 1.23, 8.89], [-12.78, 0.0, 10.9], [-12.78, 2.46, 12.56], [-10.65, 1.23, 14.25], [-10.65, 3.69, 16.26], [-12.78, 2.46, 17.96], [-10.65, 1.23, 20.91], [-12.78, 0.0, 22.61], [-12.78, 2.46, 24.62], [-10.65, 1.23, 26.31], [-10.65, 3.7, 27.96], [-12.8, 2.47, 29.99], [-10.71, 1.28, 31.66], [-14.91, 6.15, 7.19], [-12.77, 4.92, 8.89], [-14.91, 3.69, 10.9], [-14.91, 6.15, 12.56], [-12.78, 4.92, 14.25], [-12.78, 7.38, 16.26], [-14.91, 6.15, 17.96], [-12.78, 4.92, 20.91], [-14.91, 3.69, 22.61], [-14.91, 6.15, 24.62], [-12.78, 4.92, 26.31], [-12.79, 0.01, 27.97], [-14.92, 6.15, 30.02], [-12.77, 4.91, 31.7], [-8.52, 2.46, 7.19], [-6.38, 1.23, 8.89], [-8.52, 0.0, 10.9], [-8.52, 2.46, 12.56], [-6.39, 1.23, 14.25], [-6.39, 3.69, 16.26], [-8.52, 2.46, 17.96], [-6.39, 1.23, 20.91], [-8.52, 0.0, 22.61], [-8.52, 2.46, 24.62], [-6.39, 1.23, 26.31], [-6.38, 3.69, 27.97], [-8.52, 2.48, 29.98], [-6.41, 1.23, 31.7], [-10.65, 6.15, 7.19], [-8.51, 4.92, 8.89], [-10.65, 3.69, 10.9], [-10.65, 6.15, 12.56], [-8.52, 4.92, 14.25], [-8.52, 7.38, 16.26], [-10.65, 6.15, 17.96], [-8.52, 4.92, 20.91], [-10.65, 3.69, 22.61], [-10.65, 6.15, 24.62], [-8.52, 4.92, 26.31], [-8.52, 0.02, 27.97], [-10.67, 6.18, 29.97], [-8.47, 5.0, 31.61], [-4.26, 2.46, 7.19], [-2.12, 1.23, 8.89], [-4.26, 0.0, 10.9], [-4.26, 2.46, 12.56], [-2.13, 1.23, 14.25], [-2.13, 3.69, 16.26], [-4.26, 2.46, 17.96], [-2.13, 1.23, 20.91], [-4.26, 0.0, 22.61], [-4.26, 2.46, 24.62], [-2.13, 1.23, 26.31], [-2.13, 3.69, 27.97], [-4.26, 2.47, 30.02], [-2.12, 1.24, 31.7], [-6.39, 6.15, 7.19], [-4.25, 4.92, 8.89], [-6.39, 3.69, 10.9], [-6.39, 6.15, 12.56], [-4.26, 4.92, 14.25], [-4.26, 7.38, 16.26], [-6.39, 6.15, 17.96], [-4.26, 4.92, 20.91], [-6.39, 3.69, 22.61], [-6.39, 6.15, 24.62], [-4.26, 4.92, 26.31], [-4.25, 0.02, 27.95], [-6.36, 6.18, 29.96], [-4.27, 4.93, 31.71], [-21.3, 2.46, 7.19], [-19.16, 1.23, 8.89], [-21.3, 0.0, 10.9], [-21.3, 2.46, 12.56], [-19.17, 1.23, 14.25], [-19.17, 3.69, 16.26], [-21.3, 2.46, 17.96], [-19.17, 1.23, 20.91], [-21.3, 0.0, 22.61], [-21.3, 2.46, 24.62], [-19.17, 1.23, 26.31], [-19.17, 3.66, 27.94], [-0.01, 2.44, 29.96], [-19.14, 1.15, 31.6], [-2.13, 6.15, 7.19], [-21.29, 4.92, 8.89], [-2.13, 3.69, 10.9], [-2.13, 6.15, 12.56], [-0.0, 4.92, 14.25], [-0.0, 7.38, 16.26], [-2.13, 6.15, 17.96], [-0.0, 4.92, 20.91], [-2.13, 3.69, 22.61], [-2.13, 6.15, 24.62], [-0.0, 4.92, 26.31], [-0.01, 7.37, 27.95], [-2.14, 6.13, 29.99], [-0.03, 4.88, 31.65], [-12.99, 0.38, 46.57], [-16.35, 2.23, 45.87], [-9.26, 2.23, 45.78], [-11.94, 2.22, 44.73], [-14.66, 0.39, 44.34], [-7.0, 2.23, 44.03], [-9.73, 0.38, 43.71], [-12.39, 0.38, 42.66], [-15.96, 2.23, 42.51], [-8.72, 2.23, 41.85], [-13.39, 2.18, 39.48], [-6.03, 2.18, 38.86], [-9.71, 0.3, 38.7], [-12.39, 0.33, 37.63], [-15.11, 2.03, 37.3], [-7.42, 0.48, 37.01], [-10.18, 2.14, 36.65], [-12.85, 2.18, 35.55], [-16.53, 0.34, 35.44], [-9.11, 0.3, 34.81], [-2.34, 5.92, 46.57], [-5.7, 0.39, 45.87], [-19.91, 0.38, 45.78], [-1.29, 0.38, 44.73], [-4.02, 5.92, 44.34], [-17.65, 0.39, 44.03], [-20.38, 5.92, 43.71], [-1.74, 5.91, 42.66], [-5.31, 0.39, 42.51], [-19.37, 0.38, 41.85], [-2.74, 0.33, 39.48], [-16.9, 0.35, 38.83], [-20.35, 5.91, 38.7], [-1.74, 5.88, 37.62], [-4.46, 0.18, 37.3], [-18.07, 5.73, 37.01], [-20.86, 0.35, 36.64], [-2.2, 0.34, 35.55], [-5.88, 5.86, 35.45], [-19.76, 5.91, 34.81], [-12.99, 4.07, 46.57], [-16.35, 5.92, 45.87], [-9.26, 5.92, 45.78], [-11.94, 5.91, 44.73], [-14.66, 4.08, 44.34], [-7.0, 5.92, 44.03], [-9.73, 4.07, 43.71], [-12.39, 4.06, 42.66], [-15.96, 5.92, 42.51], [-8.72, 5.92, 41.85], [-13.39, 5.87, 39.48], [-6.25, 5.86, 38.83], [-9.72, 4.0, 38.7], [-12.37, 4.03, 37.61], [-15.11, 6.03, 37.3], [-7.44, 3.86, 37.0], [-10.21, 5.84, 36.64], [-12.85, 5.88, 35.55], [-16.28, 4.02, 35.48], [-9.17, 3.97, 34.83], [-2.34, 2.23, 46.57], [-5.7, 4.08, 45.87], [-19.91, 4.07, 45.78], [-1.29, 4.07, 44.73], [-4.02, 2.23, 44.34], [-17.65, 4.08, 44.03], [-20.38, 2.23, 43.71], [-1.74, 2.22, 42.66], [-5.31, 4.07, 42.51], [-19.37, 4.07, 41.85], [-2.74, 4.02, 39.48], [-16.68, 4.03, 38.86], [-20.38, 2.21, 38.69], [-1.72, 2.18, 37.61], [-4.46, 4.17, 37.3], [-18.08, 2.34, 37.0], [-20.83, 4.07, 36.65], [-2.21, 4.03, 35.55], [-5.63, 2.18, 35.49], [-19.82, 2.25, 34.83]], "relaxed_positions_A": [[-17.04, 2.46, 7.19], [-14.9, 1.23, 8.89], [-17.04, 0.0, 10.9], [-17.04, 2.46, 12.56], [-14.91, 1.23, 14.25], [-14.91, 3.69, 16.26], [-17.04, 2.46, 17.96], [-14.91, 1.23, 20.91], [-17.04, 0.0, 22.61], [-17.04, 2.46, 24.62], [-14.91, 1.23, 26.31], [-14.92, 3.72, 27.98], [-17.02, 2.46, 29.98], [-14.91, 1.26, 31.73], [-19.17, 6.15, 7.19], [-17.03, 4.92, 8.89], [-19.17, 3.69, 10.9], [-19.17, 6.15, 12.56], [-17.04, 4.92, 14.25], [-17.04, 7.38, 16.26], [-19.17, 6.15, 17.96], [-17.04, 4.92, 20.91], [-19.17, 3.69, 22.61], [-19.17, 6.15, 24.62], [-17.04, 4.92, 26.31], [-17.03, 7.38, 27.99], [-19.16, 6.11, 29.95], [-17.07, 4.93, 31.71], [-12.78, 2.46, 7.19], [-10.64, 1.23, 8.89], [-12.78, 0.0, 10.9], [-12.78, 2.46, 12.56], [-10.65, 1.23, 14.25], [-10.65, 3.69, 16.26], [-12.78, 2.46, 17.96], [-10.65, 1.23, 20.91], [-12.78, 0.0, 22.61], [-12.78, 2.46, 24.62], [-10.65, 1.23, 26.31], [-10.65, 3.71, 27.99], [-12.8, 2.47, 30.01], [-10.69, 1.29, 31.68], [-14.91, 6.15, 7.19], [-12.77, 4.92, 8.89], [-14.91, 3.69, 10.9], [-14.91, 6.15, 12.56], [-12.78, 4.92, 14.25], [-12.78, 7.38, 16.26], [-14.91, 6.15, 17.96], [-12.78, 4.92, 20.91], [-14.91, 3.69, 22.61], [-14.91, 6.15, 24.62], [-12.78, 4.92, 26.31], [-12.79, 0.01, 27.99], [-14.92, 6.15, 30.03], [-12.77, 4.93, 31.72], [-8.52, 2.46, 7.19], [-6.38, 1.23, 8.89], [-8.52, 0.0, 10.9], [-8.52, 2.46, 12.56], [-6.39, 1.23, 14.25], [-6.39, 3.69, 16.26], [-8.52, 2.46, 17.96], [-6.39, 1.23, 20.91], [-8.52, 0.0, 22.61], [-8.52, 2.46, 24.62], [-6.39, 1.23, 26.31], [-6.38, 3.7, 27.99], [-8.51, 2.48, 29.99], [-6.4, 1.25, 31.72], [-10.65, 6.15, 7.19], [-8.51, 4.92, 8.89], [-10.65, 3.69, 10.9], [-10.65, 6.15, 12.56], [-8.52, 4.92, 14.25], [-8.52, 7.38, 16.26], [-10.65, 6.15, 17.96], [-8.52, 4.92, 20.91], [-10.65, 3.69, 22.61], [-10.65, 6.15, 24.62], [-8.52, 4.92, 26.31], [-8.52, 0.02, 27.99], [-10.66, 6.18, 29.97], [-8.47, 5.01, 31.62], [-4.26, 2.46, 7.19], [-2.12, 1.23, 8.89], [-4.26, 0.0, 10.9], [-4.26, 2.46, 12.56], [-2.13, 1.23, 14.25], [-2.13, 3.69, 16.26], [-4.26, 2.46, 17.96], [-2.13, 1.23, 20.91], [-4.26, 0.0, 22.61], [-4.26, 2.46, 24.62], [-2.13, 1.23, 26.31], [-2.13, 3.7, 28.0], [-4.26, 2.48, 30.04], [-2.12, 1.25, 31.71], [-6.39, 6.15, 7.19], [-4.25, 4.92, 8.89], [-6.39, 3.69, 10.9], [-6.39, 6.15, 12.56], [-4.26, 4.92, 14.25], [-4.26, 7.38, 16.26], [-6.39, 6.15, 17.96], [-4.26, 4.92, 20.91], [-6.39, 3.69, 22.61], [-6.39, 6.15, 24.62], [-4.26, 4.92, 26.31], [-4.24, 0.03, 27.96], [-6.36, 6.19, 29.97], [-4.27, 4.95, 31.73], [-21.3, 2.46, 7.19], [-19.16, 1.23, 8.89], [-21.3, 0.0, 10.9], [-21.3, 2.46, 12.56], [-19.17, 1.23, 14.25], [-19.17, 3.69, 16.26], [-21.3, 2.46, 17.96], [-19.17, 1.23, 20.91], [-21.3, 0.0, 22.61], [-21.3, 2.46, 24.62], [-19.17, 1.23, 26.31], [-19.17, 3.66, 27.96], [-0.02, 2.44, 29.96], [-19.14, 1.17, 31.61], [-2.13, 6.15, 7.19], [-21.29, 4.92, 8.89], [-2.13, 3.69, 10.9], [-2.13, 6.15, 12.56], [0.0, 4.92, 14.25], [0.0, 7.38, 16.26], [-2.13, 6.15, 17.96], [0.0, 4.92, 20.91], [-2.13, 3.69, 22.61], [-2.13, 6.15, 24.62], [0.0, 4.92, 26.31], [-0.01, 7.37, 27.97], [-2.14, 6.14, 30.0], [-0.02, 4.9, 31.66], [-12.98, 0.38, 46.6], [-16.34, 2.23, 45.9], [-9.25, 2.23, 45.81], [-11.93, 2.22, 44.76], [-14.66, 0.39, 44.38], [-6.99, 2.23, 44.06], [-9.72, 0.38, 43.74], [-12.38, 0.38, 42.7], [-15.95, 2.23, 42.54], [-8.72, 2.23, 41.88], [-13.38, 2.18, 39.51], [-5.99, 2.18, 38.88], [-9.68, 0.3, 38.71], [-12.41, 0.33, 37.65], [-15.09, 2.03, 37.32], [-7.44, 0.49, 37.04], [-10.18, 2.15, 36.68], [-12.88, 2.18, 35.59], [-16.55, 0.35, 35.48], [-9.12, 0.31, 34.85], [-2.33, 5.91, 46.6], [-5.7, 0.39, 45.9], [-19.9, 0.38, 45.81], [-1.28, 0.38, 44.76], [-4.01, 5.92, 44.38], [-17.64, 0.39, 44.06], [-20.37, 5.92, 43.74], [-1.73, 5.91, 42.7], [-5.3, 0.38, 42.54], [-19.37, 0.38, 41.88], [-2.73, 0.33, 39.51], [-16.89, 0.35, 38.85], [-20.33, 5.92, 38.72], [-1.76, 5.88, 37.65], [-4.43, 0.18, 37.31], [-18.08, 5.72, 37.05], [-20.88, 0.36, 36.65], [-2.23, 0.34, 35.58], [-5.9, 5.86, 35.48], [-19.77, 5.9, 34.85], [-12.98, 4.07, 46.6], [-16.34, 5.92, 45.9], [-9.25, 5.92, 45.81], [-11.93, 5.91, 44.76], [-14.66, 4.08, 44.38], [-6.99, 5.92, 44.06], [-9.72, 4.07, 43.74], [-12.38, 4.06, 42.7], [-15.95, 5.92, 42.54], [-8.72, 5.92, 41.88], [-13.38, 5.87, 39.51], [-6.24, 5.86, 38.84], [-9.69, 4.01, 38.72], [-12.36, 4.03, 37.65], [-15.09, 6.03, 37.31], [-7.45, 3.85, 37.04], [-10.23, 5.84, 36.65], [-12.88, 5.87, 35.58], [-16.28, 4.03, 35.51], [-9.18, 3.97, 34.86], [-2.33, 2.23, 46.6], [-5.7, 4.08, 45.9], [-19.9, 4.07, 45.81], [-1.28, 4.07, 44.76], [-4.01, 2.23, 44.38], [-17.64, 4.08, 44.06], [-20.37, 2.23, 43.74], [-1.73, 2.22, 42.7], [-5.3, 4.07, 42.54], [-19.37, 4.07, 41.88], [-2.73, 4.02, 39.51], [-16.64, 4.03, 38.88], [-20.34, 2.2, 38.71], [-1.71, 2.18, 37.65], [-4.44, 4.17, 37.32], [-18.1, 2.36, 37.04], [-20.82, 4.07, 36.69], [-2.23, 4.02, 35.59], [-5.63, 2.18, 35.51], [-19.82, 2.24, 34.87]], "largest_force_eV_per_A": 0.062}, "notes_on_the_results": {"warnings": ["Spin–orbit coupling may close or invert GeSb₂Te₄'s gap, so its edges may be out by a few tenths of an eV.", "The Fermi level has reached r²SCAN's own valence band, whose carriers hold it back, so the barriers are less sure. The edges are read just behind the relaxed atoms.", "A negative barrier's size isn't reliable, since the edges were corrected after the charge had settled, and the k-mesh misses the band's extremum. It means that there is little or no barrier, and that the other is about the gap.", "The comparison with measurements had no search of the whole zone, and took every spin–orbit shift from r²SCAN, so it doesn't test how the edges of GeSb₂Te₄ are found here."]}, "run_times": ["structure search with the learned potential PET-MAD and D3 (220 atoms): 322 s on 16 vCPUs (AMD EPYC).", "r²SCAN+rVV10 potentials and edges of a bulk crystal in our DFT code (7 atoms): 18 s on 16 vCPUs (Intel Xeon).", "HSE06 band edges of a bulk crystal in our DFT code (7 atoms): 31 s on 16 vCPUs (AMD EPYC).", "r²SCAN+rVV10 relaxation of a slab in our DFT code, 3 runs (80 to 220 atoms): 132 to 1,329 s each on 16 vCPUs (AMD EPYC).", "r²SCAN+rVV10 single point of a slab in our DFT code (220 atoms): 486 s on 60 vCPUs (Intel Xeon).", "r²SCAN+rVV10 single point of a slab in our DFT code, 2 runs (80 to 140 atoms): 125 to 323 s each on 16 vCPUs (AMD EPYC).", "HSE06 band edges of GeSb₂Te₄, at listed points and over the zone, in our DFT code (7 atoms): 35 s on 16 vCPUs (Intel Xeon).", "HSE06 band edges of GeSb₂Te₄ over the zone, without and with spin–orbit coupling, each started from r²SCAN, in our DFT code (7 atoms): 131 s on 16 vCPUs (Intel Xeon)."]}